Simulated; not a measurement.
{"material": "F-43m CdSe(110) on Fm-3m NaI(100)", "family": "junctions of semiconductors and insulators", "design": {"substrate": "NaI", "film": "CdSe F-43m", "fit": 1}, "method": "One abrupt interface between two stoichiometric slabs in vacuum, at 0 K, with the film strained to the substrate. Indices are on the axes of each space group's standard setting. Each crystal was relaxed beforehand in r²SCAN+rVV10 in VASP. The learned potential PET-MAD ranked its faces and endings, and with D3 chose the arrangement, and but for magnetic metals and some other magnets set the film's thinning and inner displacements and each slab's far face, which DFT holds as they are. r²SCAN+rVV10 in our DFT code (PAW, 480 eV, dipole correction) relaxed up to 6 Å on each side of the interface, and the same atoms of each slab alone, for up to three pairs of endings. The values are those of the pair with the highest work of separation less the cost of its two cuts, which is the potential's less what the bare slabs gain in DFT. Band edges are those of the unstrained bulk crystals in HSE06, plus any spin–orbit shift from r²SCAN in VASP, lined up by the atoms' potentials in each slab's middle, and followed to the interface along any field there.", "check_against_measurements": {"summary": "The valence offsets were compared with published measurements on 103 pairs, whatever face was measured, and the conduction offsets on 40, many of them derived from measured gaps. They were 0.91 and 0.93 eV off (root mean square). Half of the valence offsets were within 0.38 eV, but 19 missed by over 1 eV, and the worst by 3.9 eV. Sorted afterwards, those with a face that is said to be made neutral by a partly filled plane, or with a warning of a field, did no better than predicting no change, and those with a gap of over 6 eV were about 1.2 eV off. The work and the dipole are unchecked. About a fifth of the library was added after this comparison: most of its magnets, ordered alloys and semimetals, every crystal of over 24 atoms, and those with Pr, Nd or a noble gas.", "properties": {"valence offset": {"bar": "missed, with a mean error in a change of 0.92 eV, against a bar of 0.35 and 1.76 for predicting no change", "least_change_taken_as_resolved": "0.95 eV"}, "conduction offset": {"bar": "missed, with a mean error in a change of 0.70 eV, against a bar of 0.35 and 1.42 for predicting no change", "least_change_taken_as_resolved": "0.95 eV"}}}, "known_limit": "Our DFT code often warns that a k-mesh, which is shifted off Γ, lacks the crystal's symmetry. For 107 bulk crystals with that warning, the HSE06 gaps were within 0.1 eV of VASP's. Its effect on the slabs is untested.", "warnings": ["Nothing tests how far the two crystals would react in time, or whether this interface could be grown. Other faces, endings or oxygen contents can give very different values."], "substrate": {"formula": "NaI", "space_group": "Fm-3m", "lattice_lengths_A": [6.381, 6.381, 6.381], "face": "(100)", "cells_in_the_ending": 1, "outer_planes_before_relaxing": "NaI, NaI at 3.2 Å", "on_the_relaxed_bare_face": "each element's outermost atom lies at a depth of 0.0 Å for I and 0.2 Å for Na", "hse06_gap_eV": 4.47, "r2scan_rvv10_gap_without_spin_orbit_coupling_eV": 4.49, "spin_orbit_coupling_included": true, "bare_ionisation_energy_eV": 6.13, "bare_electron_affinity_eV": 1.67}, "film": {"formula": "CdSe", "space_group": "F-43m", "lattice_lengths_A": [6.111, 6.111, 6.111], "face": "(110)", "cells_in_the_ending": 1, "outer_planes_before_relaxing": "CdSe, CdSe at 2.2 Å", "on_the_relaxed_bare_face": "each element's outermost atom lies at a depth of 0.0 Å for Se and 0.7 Å for Cd", "note": "The lattice lengths are the unstrained crystal's, and the bare levels the strained film's.", "hse06_gap_eV": 1.39, "r2scan_rvv10_gap_without_spin_orbit_coupling_eV": 1.01, "spin_orbit_coupling_included": true, "bare_ionisation_energy_eV": 6.19, "bare_electron_affinity_eV": 4.8}, "fit": "3 cells of CdSe(110) on 4 of NaI(100), with [001] along [001], in 81.4 Å² and 114 atoms; the film is strained by +4.4% and −1.6% in the plane and −1.9% along its normal", "values": {"valence_offset_eV": 0.53, "conduction_offset_eV": -2.55, "work_of_separation_J_per_m2": 0.19, "shortest_distance_across_A": 3.06, "interface_dipole_eV": 0.59, "alignment": "straddling (type I), with the lower conduction edge in CdSe and the higher valence edge in CdSe"}, "standard_errors": {}, "definitions": {"valence_offset_eV": "The film's valence edge less the substrate's.", "conduction_offset_eV": "The film's conduction edge less the substrate's.", "work_of_separation_J_per_m2": "The energy to part the interface into two relaxed slabs, with the film still strained.", "shortest_distance_across_A": "The shortest distance between an atom of the substrate and one of the film.", "interface_dipole_eV": "How far joining raises the film's levels against the substrate's, from where a common vacuum level puts them."}, "search": ["the learned potential PET-MAD, with D3's dispersion, relaxed 32 placings, and has a work of separation of 0.21 J/m² for this one", "NaI ends, before relaxing and in one cell of its face, in NaI, NaI at 3.2 Å", "CdSe ends, before relaxing and in one cell of its face, in CdSe, CdSe at 2.2 Å"], "other_endings": [], "bonding": "shortest distance across 3.06 Å (Se–Na, the film's atom first); contacts within 1.17 times their covalent radii and 0.7 Å of both atoms' shortest: Se–Na 1.2 per nm² at 3.06 Å, Cd–I 1.2 per nm² at 3.08 Å", "structure": {"cell_A": [[4.512, 4.512, 0.0], [-9.024, 9.024, 0.0], [0.0, 0.0, 53.76]], "symbols": "Na I Na I Na I Na I Na I Na I Na I Na I Na I Na I Na I Na I Na I Na I Na I Na I Na I Na I Na I Na I Na I Na I Na I Na I Cd Se Cd Se Cd Se Cd Se Cd Se Cd Se Cd Se Cd Se Cd Se Cd Se Cd Se Cd Se Cd Se Cd Se Cd Se Cd Se Cd Se Cd Se Cd Se Cd Se Cd Se Cd Se Cd Se Cd Se Cd Se Cd Se Cd Se Cd Se Cd Se Cd Se Cd Se Cd Se Cd Se", "substrate_atoms": 48, "positions_from_the_learned_potential_A": [[-2.25, 6.77, 6.71], [-4.51, 4.51, 6.54], [-4.5, 4.52, 9.75], [-2.25, 6.77, 9.81], [-2.26, 6.77, 12.97], [-4.51, 4.51, 12.97], [-4.51, 4.51, 16.16], [-2.26, 6.77, 16.16], [-2.27, 6.77, 19.29], [0.02, 8.99, 19.34], [-0.04, 9.0, 22.44], [-2.3, 6.78, 22.35], [-6.76, 6.77, 6.71], [-4.51, 9.02, 6.54], [-4.5, 9.03, 9.75], [-6.77, 6.77, 9.81], [-6.77, 6.77, 12.97], [-4.51, 9.02, 12.97], [-4.51, 9.02, 16.16], [-6.77, 6.77, 16.16], [-2.25, 11.27, 19.45], [-4.51, 9.02, 19.34], [-4.51, 9.03, 22.69], [-2.26, 11.27, 22.74], [-6.76, 11.28, 6.71], [-9.02, 9.02, 6.54], [-9.01, 9.03, 9.75], [-6.77, 11.28, 9.81], [2.26, 2.26, 12.97], [0.0, 0.0, 12.97], [0.0, 0.0, 16.16], [2.26, 2.26, 16.16], [-6.76, 11.28, 19.28], [-0.03, 0.03, 19.33], [-4.52, 13.49, 22.44], [-6.76, 11.26, 22.3], [-2.25, 2.26, 6.71], [0.01, 4.51, 6.54], [0.01, 4.52, 9.75], [-2.25, 2.26, 9.81], [-2.26, 2.26, 12.97], [0.0, 4.51, 12.97], [0.0, 4.51, 16.16], [-2.26, 2.26, 16.16], [-2.25, 2.25, 19.27], [-0.0, 4.52, 19.46], [-0.02, 4.53, 22.9], [2.28, 6.73, 23.36], [-3.99, 6.25, 46.48], [-4.61, 8.65, 47.22], [-3.57, 9.7, 45.06], [-0.94, 9.32, 44.9], [-4.31, 5.96, 42.77], [-4.69, 8.59, 42.87], [-3.6, 9.69, 40.71], [-0.97, 9.32, 40.71], [-4.35, 5.93, 38.59], [-4.73, 8.56, 38.59], [-3.6, 9.69, 36.47], [-0.97, 9.32, 36.47], [-4.35, 5.93, 34.35], [-4.73, 8.56, 34.35], [-3.6, 9.69, 32.23], [-0.97, 9.32, 32.23], [-4.36, 5.95, 30.14], [-4.68, 8.6, 30.05], [-3.53, 9.74, 27.87], [-0.92, 9.3, 27.99], [-3.98, 6.25, 26.38], [-4.62, 8.66, 25.73], [-7.0, 9.26, 46.48], [1.41, 2.63, 47.22], [2.45, 3.69, 45.06], [-3.95, 12.33, 44.9], [-7.32, 8.96, 42.77], [1.33, 2.57, 42.87], [2.41, 3.68, 40.71], [-3.98, 12.32, 40.71], [-7.36, 8.94, 38.59], [1.29, 2.55, 38.59], [2.41, 3.68, 36.47], [-3.98, 12.32, 36.47], [-7.36, 8.94, 34.35], [1.29, 2.55, 34.35], [2.41, 3.68, 32.23], [-3.98, 12.32, 32.23], [-7.32, 8.92, 30.15], [1.31, 2.53, 30.13], [2.36, 3.68, 27.96], [-3.99, 12.34, 28.02], [-7.04, 9.26, 26.41], [1.33, 2.65, 25.81], [-0.99, 3.25, 46.48], [-1.6, 5.64, 47.22], [-0.56, 6.69, 45.06], [2.07, 6.31, 44.9], [-1.3, 2.95, 42.77], [-1.68, 5.58, 42.87], [-0.59, 6.68, 40.71], [2.04, 6.31, 40.71], [-1.35, 2.92, 38.59], [-1.72, 5.56, 38.59], [-0.59, 6.68, 36.47], [2.04, 6.31, 36.47], [-1.35, 2.92, 34.35], [-1.72, 5.56, 34.35], [-0.59, 6.68, 32.23], [2.04, 6.31, 32.23], [-1.3, 2.96, 30.17], [-1.72, 5.58, 30.11], [-0.56, 6.63, 27.95], [2.05, 6.3, 28.08], [-1.23, 3.02, 26.16], [-1.56, 5.59, 25.78]], "relaxed_positions_A": [[-2.25, 6.77, 6.71], [-4.51, 4.51, 6.54], [-4.5, 4.52, 9.75], [-2.25, 6.77, 9.81], [-2.26, 6.77, 12.97], [-4.51, 4.51, 12.97], [-4.51, 4.51, 16.16], [-2.26, 6.77, 16.16], [-2.27, 6.77, 19.29], [0.02, 8.99, 19.34], [-0.04, 9.0, 22.44], [-2.3, 6.78, 22.35], [-6.76, 6.77, 6.71], [-4.51, 9.02, 6.54], [-4.5, 9.03, 9.75], [-6.77, 6.77, 9.81], [-6.77, 6.77, 12.97], [-4.51, 9.02, 12.97], [-4.51, 9.02, 16.16], [-6.77, 6.77, 16.16], [-2.25, 11.27, 19.45], [-4.51, 9.02, 19.34], [-4.51, 9.03, 22.69], [-2.26, 11.27, 22.74], [-6.76, 11.28, 6.71], [-9.02, 9.02, 6.54], [-9.01, 9.03, 9.75], [-6.77, 11.28, 9.81], [2.26, 2.26, 12.97], [0.0, 0.0, 12.97], [0.0, 0.0, 16.16], [2.26, 2.26, 16.16], [-6.76, 11.28, 19.28], [-0.03, 0.03, 19.33], [-4.52, 13.49, 22.44], [-6.76, 11.26, 22.3], [-2.25, 2.26, 6.71], [0.01, 4.51, 6.54], [0.01, 4.52, 9.75], [-2.25, 2.26, 9.81], [-2.26, 2.26, 12.97], [0.0, 4.51, 12.97], [0.0, 4.51, 16.16], [-2.26, 2.26, 16.16], [-2.25, 2.25, 19.27], [-0.0, 4.52, 19.46], [-0.02, 4.53, 22.9], [2.28, 6.73, 23.36], [-3.99, 6.25, 46.48], [-4.61, 8.65, 47.22], [-3.57, 9.7, 45.06], [-0.94, 9.32, 44.9], [-4.31, 5.96, 42.77], [-4.69, 8.59, 42.87], [-3.6, 9.69, 40.71], [-0.97, 9.32, 40.71], [-4.35, 5.93, 38.59], [-4.73, 8.56, 38.59], [-3.6, 9.69, 36.47], [-0.97, 9.32, 36.47], [-4.35, 5.93, 34.35], [-4.73, 8.56, 34.35], [-3.6, 9.69, 32.23], [-0.97, 9.32, 32.23], [-4.36, 5.95, 30.14], [-4.68, 8.6, 30.05], [-3.53, 9.74, 27.87], [-0.92, 9.3, 27.99], [-3.98, 6.25, 26.38], [-4.62, 8.66, 25.73], [-7.0, 9.26, 46.48], [1.41, 2.63, 47.22], [2.45, 3.69, 45.06], [-3.95, 12.33, 44.9], [-7.32, 8.96, 42.77], [1.33, 2.57, 42.87], [2.41, 3.68, 40.71], [-3.98, 12.32, 40.71], [-7.36, 8.94, 38.59], [1.29, 2.55, 38.59], [2.41, 3.68, 36.47], [-3.98, 12.32, 36.47], [-7.36, 8.94, 34.35], [1.29, 2.55, 34.35], [2.41, 3.68, 32.23], [-3.98, 12.32, 32.23], [-7.32, 8.92, 30.15], [1.31, 2.53, 30.13], [2.36, 3.68, 27.96], [-3.99, 12.34, 28.02], [-7.04, 9.26, 26.41], [1.33, 2.65, 25.81], [-0.99, 3.25, 46.48], [-1.6, 5.64, 47.22], [-0.56, 6.69, 45.06], [2.07, 6.31, 44.9], [-1.3, 2.95, 42.77], [-1.68, 5.58, 42.87], [-0.59, 6.68, 40.71], [2.04, 6.31, 40.71], [-1.35, 2.92, 38.59], [-1.72, 5.56, 38.59], [-0.59, 6.68, 36.47], [2.04, 6.31, 36.47], [-1.35, 2.92, 34.35], [-1.72, 5.56, 34.35], [-0.59, 6.68, 32.23], [2.04, 6.31, 32.23], [-1.3, 2.96, 30.17], [-1.72, 5.58, 30.11], [-0.56, 6.63, 27.95], [2.05, 6.3, 28.08], [-1.23, 3.02, 26.16], [-1.56, 5.59, 25.78]], "largest_force_eV_per_A": 0.053}, "run_times": ["structure search with the learned potential PET-MAD and D3 (114 atoms): 128 s on 16 vCPUs (Intel Xeon).", "r²SCAN+rVV10 potentials and edges of a bulk crystal in our DFT code, 2 runs (2 atoms): 6 to 7 s each on 16 vCPUs (Intel Xeon).", "HSE06 band edges of a bulk crystal in our DFT code, 2 runs (2 atoms): 5 to 11 s each on 16 vCPUs (AMD EPYC, Intel Xeon).", "r²SCAN+rVV10 relaxation of a slab in our DFT code, 3 runs (48 to 114 atoms): 66 to 247 s each on 16 vCPUs (Intel Xeon).", "r²SCAN+rVV10 single point of a slab in our DFT code, 3 runs (48 to 114 atoms): 46 to 237 s each on 16 vCPUs (Intel Xeon)."]}